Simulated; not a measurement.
{"series": "Adsorption of MeOH on AlN(0001)", "what_changes": "how the surface is ended", "about": "These values are gathered from the members' own records, and the series may have further members that aren't given here. A pair of members is compared in the methods that have both. The methods disagree on it if two put it in opposite orders, each by more than any stated margin, and it's otherwise too close to tell if one is within that margin. Signs are counted likewise. A percentage is null where the mean size is within the margin. Agreement between methods doesn't show that they're right.", "quantities": [{"quantity": "adsorption energy, in eV", "methods_and_checks": ["Plane-wave PAW DFT, with one adsorbate in a periodic slab's cell. A learned potential proposed the poses, r²SCAN+rVV10 relaxed the best, and the other functionals took its lowest structure, which they relaxed again on metals and left as it was elsewhere, so another form may be lower in them. Each value is for the lowest structure found in which the adsorbate stays whole, counted from the clean slab and the free adsorbate, and is negative for binding. A member that reacted in every start, or in effect in its lowest structure, is missing. Reactions weren't searched for and no barrier was calculated, so a member with no remark on a lower product may be only metastable too. Members can also differ in their cell, as each one's coverage shows, and unlike surfaces in their slab's thickness and in how fully they're ended."], "members": [{"member": "AlN(0001), with three F for every four top Al atoms", "note": "1.0 per nm²; O bonded to the surface's Al at 1.84 Å, hydrogen-bonded, with 3 Al–F bonds of the slab opened; its class is unchecked against measurements", "r²SCAN+rVV10": -2.5, "rev-vdW-DF2": -2.22, "RPBE-D3": -2.17, "HSE06-D3": -2.46, "ωB97M-V": -2.39}, {"member": "AlN(0001), with NH₂ on three in four of the top Al atoms and NH₃ on the rest", "note": "1.0 per nm²; hydrogen-bonded; its class is unchecked against measurements", "r²SCAN+rVV10": -0.43, "rev-vdW-DF2": -0.38, "RPBE-D3": -0.4, "HSE06-D3": -0.41, "ωB97M-V": -0.4}, {"member": "AlN(0001), with OH on three in four of the top Al atoms and H₂O on the rest", "note": "1.0 per nm²; hydrogen-bonded; counted from a metastable form of the clean slab; its class is unchecked against measurements", "r²SCAN+rVV10": -0.8, "rev-vdW-DF2": -0.76, "RPBE-D3": -0.65, "HSE06-D3": -0.77, "ωB97M-V": -0.68}], "agreement": {"margin": 0.05, "all methods": {"on_each_member's_sign": {"agree": 3, "disagree": 0}, "on_each_pair's_order": {"agree": 3, "disagree": 0}}, "rev-vdW-DF2 against r²SCAN+rVV10": {"on_each_member's_sign": {"agree": 3, "disagree": 0}, "on_each_pair's_order": {"agree": 3, "disagree": 0}, "mean_difference": 0.123, "mean_absolute_difference_as_percent_of_the_mean_size": 9.9, "mean_absolute_difference_in_changes_between_members_as_percent_of_their_mean_size": 11.6}, "RPBE-D3 against r²SCAN+rVV10": {"on_each_member's_sign": {"agree": 3, "disagree": 0}, "on_each_pair's_order": {"agree": 3, "disagree": 0}, "mean_difference": 0.17, "mean_absolute_difference_as_percent_of_the_mean_size": 13.7, "mean_absolute_difference_in_changes_between_members_as_percent_of_their_mean_size": 14.5}, "HSE06-D3 against r²SCAN+rVV10": {"on_each_member's_sign": {"agree": 3, "disagree": 0}, "on_each_pair's_order": {"agree": 3, "disagree": 0}, "mean_difference": 0.03, "mean_absolute_difference_as_percent_of_the_mean_size": 2.4, "mean_absolute_difference_in_changes_between_members_as_percent_of_their_mean_size": 1.0}, "ωB97M-V against r²SCAN+rVV10": {"on_each_member's_sign": {"agree": 3, "disagree": 0}, "on_each_pair's_order": {"agree": 3, "disagree": 0}, "mean_difference": 0.0867, "mean_absolute_difference_as_percent_of_the_mean_size": 7.0, "mean_absolute_difference_in_changes_between_members_as_percent_of_their_mean_size": 4.3}}}]}